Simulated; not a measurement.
{"film": "amorphous In–Zn oxide (In:Zn = 1:1)", "defect": "one H in an oxygen vacancy", "series": "Single H atoms in oxygen vacancies in amorphous In–Zn oxide (In:Zn = 1:1), from site to site", "method": "Plane-wave PAW DFT in our DFT code, at the one k-point (¼, ¼, ¼) and at the film's own fixed lattice. r²SCAN found the structures, with the middle of a smooth cutoff at 330 eV in the searches and then at 540 eV. HSE06, DD-PBE0 and HISS are single points at those structures, at 510 eV. DD-PBE0 has 1/ε∞ = 0.248 of exact exchange, by the film's calculated ε∞, and HISS is a double range-separated hybrid. An even number of electrons was relaxed without spin, and then tested for a lower magnetic state in r²SCAN, but in the hybrids only at saddles with a narrow gap. \"HSE06, relaxed\" is no single point, but has each structure converged again in HSE06. At each charge DFT relaxed starting structures about the site, and for a full shell that stayed there a learned potential proposed more. The lowest form at the site was taken, which needn't be the lowest in the cell. Where hops were searched, it then settled, step by step, into any lower minimum that it reaches with its electrons kept, either over less than 0.2 eV or, if that minimum is no hop away, by a way no higher than its lowest hop. Values are for the settled form unless they say otherwise. Only forms with the H on metal were searched, and a hydroxyl beside trapped electrons may lie lower. Further electrons count as the defect's if a metal within 4.2 Å of the H has a good share of them, so their trap may be a new bond beside it. Some starts at −1 moved metals or an O by 1 to 3 Å to make room for one, and how fast such a form arises is unknown. The learned potential followed up only the first round of those starts, and only where that gave a new or lower form. A hop moves an O or H by over 1.5 Å to another site, or changes what an H is bonded to. It keeps any trapped electrons at every minimum and saddle on its way, and in r²SCAN has a barrier back of at least 0.15 eV. Its barrier is r²SCAN's highest saddle over the start, with no zero-point energy or correction for images. Where it has several, those within 0.1 eV of that one were tested too, and some lower ones, as where its prefactor is large. Its rate adds the waiting time over any of them that lengthens the wait by a quarter or more in some method. An untested one may still be the slowest. A rate is along that one way, and counts no time in any minimum but the start. A hop's end may fall further. A single hop may be undone, so these aren't the activation energies of diffusion. Climbing-image nudged elastic bands (NEBs) ran towards the likeliest neighbouring minima. A saddle was sought at each hump, and any that converged was relaxed down both sides, until saddles, or NEBs with no hump, joined the two ends, or a few rounds had run. The lowest hops found are given, with each sort of end in turn. Rates are from harmonic transition-state theory with quantum modes and no thermal expansion, times Skodje and Truhlar's tunnelling factor for a parabolic barrier. A prefactor is one saddle's rate divided by exp(−barrier/kT), so it includes the zero-point energy, which the barrier leaves out. Every method's rate has r²SCAN's prefactor, in which any other mode within 15 cm⁻¹ of zero counts as 15. The modes are the whole cell's, at the lower cutoff. Structures and charges are r²SCAN's. In, Ga and Zn count as bonded to O within 2.65, 2.35 and 2.5 Å, and to H within 2.45, 2.2 and 2.25. A bond to O is broken or made if it passes that by 0.15 Å on both sides. Coordinates are in Å from the O, the vacant site, the H or the middle of two H.", "film's_making": "The film is modelled by 7 cubic, periodic and stoichiometric cells of 162 atoms, with no surface and no hydrogen of their own. A learned potential cooled each from a melt, at 10 K/ps from 1,900 to 700 K, at no pressure. 5 more of this film's cells were dropped for beginning to crystallise. r²SCAN relaxed the cells to zero pressure, though a cube keeps a shear stress of about 1 GPa, and aged them: it put a vacancy (neutral, and +2) or a proton at each O, or a hydride beside each metal atom, relaxed, undid that and relaxed again, and kept any form that was over 0.04 eV lower with no O–O or metal–metal bond. A wider search can still find lower ones. A sputtered or ALD film isn't made so, and its structure may differ.", "known_errors": "At 34 sites r²SCAN's search was repeated with twice the effort and another seed. Of their 50 lowest barriers, 37 stayed within 0.05 eV. The rest moved by a median of 24%, and three several-fold, mostly as the defect began in another form. At the full cutoff and with opposite finite differences, 12 hops' r²SCAN prefactors moved by 0.08 of a decade (root mean square; 20%), but the harmonic approximation itself wasn't tested. Converged again in cells eight times as large, in r²SCAN at the lower cutoff, 61 barriers moved by 0.10 eV (root mean square; 12% of their mean), and most where the defect rearranges the film widely. Nine more had saddles whose filled level lay over r²SCAN's conduction edge or within 0.3 eV of it, and at least four of those ionised. Even with their electrons kept at the defect, the nine fell by 25% on average (17% in HSE06 at those structures), and two by over 75%. At the same structures, 31 r²SCAN barriers differed in VASP by 0.05 eV (root mean square; 6%). Against the RPA at the same structures, 36 barriers of defects with H were on average 12% lower in r²SCAN, and 7 to 8% in HSE06 and DD-PBE0, while HISS's scattered by 12%. For 24 of bare vacancies, the root mean square difference was 5% in HSE06 and DD-PBE0, 10% in r²SCAN and 14% in HISS.", "lab_check": "We found no measured barrier or rate that is known to be this defect's, so these values are unchecked. Models of films' anneals and transistors' drift that were built on like calculations have missed their tests against measurements.", "cell": {"atoms": "In36 Zn36 O90", "side_Å": 12.79, "film's_density_g/cm³": 6.32}, "site": "cell 5, site 105 (InZn2), an O that was chosen at random, apart from its cell's others", "charges": [{"charge": "+1", "start": {"vacant_O_site_in_the_perfect_film": {"its_metals_(and_how_many_O_each_has)": "Zn at 1.87 Å (4 O), Zn at 1.95 Å (4 O), In at 2.03 Å (5 O)", "Bader_charge_e": -1.24, "electron's_potential_energy_over_the_mean_at_O_eV": 0.32}, "hydrogen_is": "H on metal", "hydrogen": [{"nearest_O_Å": 2.723, "its_metals": "Zn at 1.65 Å (3 O), In at 1.82 Å (4 O)", "Bader_charge_e": -0.39}]}, "search": "36 relaxations at neighbouring places, 28 NEBs and 24 saddles", "hops": [{"hop": "from H on metal to a hydroxyl", "saddles_on_the_way": 1, "H_moves_Å": [1.93], "film's_change": {"furthest_move": "Zn by 0.62 Å", "move_over_0.5_Å": "1 Zn", "bonds_made": "1 Zn–O"}, "saddle": {"its_unstable_mode_moves_most": "H", "hydrogen": [{"nearest_O_Å": 1.521, "its_metals": "Zn at 1.95 Å (3 O), In at 2.14 Å (4 O)", "Bader_charge_e": 0.01}], "atoms_within_3.5_Å_of_the_moving_H_xyz": "H 0.00 0.00 0.00; O 1.25 -0.77 -0.39; Zn -1.70 0.76 -0.57; In -0.89 0.28 1.92; Zn 1.28 -2.01 1.12; Zn 2.76 0.34 0.02; O 0.35 -1.24 2.58; O -2.39 -0.82 -1.46; Zn -1.42 -2.46 -1.79; O 0.41 2.34 2.39; O -0.76 -3.28 -0.18; In 1.80 -1.74 -2.37; O -1.95 2.37 -1.57", "imaginary_wavenumber_cm⁻¹": 1206}, "end": {"hydrogen_is": "a hydroxyl", "hydrogen": [{"nearest_O_Å": 0.977, "next_O_Å": 3.07, "between_those_O_Å": 3.82, "nearest_O's_metals": "Zn at 1.96 Å (4 O), Zn at 2.15 Å (4 O), In at 2.28 Å (6 O)", "Bader_charge_e": 0.56}], "trapped_electrons": {"of_the_highest_filled_level": "In with 4 O has 17% (and gains 0.63 e), Zn with 3 O has 16% (and gains 0.45 e)", "closest_of_those_metals": "In–Zn at 2.57 Å, against 3.12 in the perfect film"}}, "end_over_the_start_eV": {"r²SCAN": -0.32, "HSE06": -0.36, "DD-PBE0": -0.36, "HISS": -0.21}, "barrier_eV": {"r²SCAN": 0.74, "HSE06": 0.84, "DD-PBE0": 0.84, "HISS": 1.12}, "barrier's_range_across_methods": {"eV": 0.38, "percent_of_their_mean": 43}, "zero-point_change_eV": -0.11, "rates": {"100 °C": {"prefactor_THz": 1500.0, "log10_of_the_rate_per_second": {"r²SCAN": 5.2, "HSE06": 3.8, "DD-PBE0": 3.8, "HISS": 0.0}, "range_in_decades": 5.2, "H's_rate_over_D's": 4.0}, "250 °C": {"prefactor_THz": 420.0, "log10_of_the_rate_per_second": {"r²SCAN": 7.5, "HSE06": 6.5, "DD-PBE0": 6.5, "HISS": 3.8}, "range_in_decades": 3.7, "H's_rate_over_D's": 2.3}, "400 °C": {"prefactor_THz": 260.0, "log10_of_the_rate_per_second": {"r²SCAN": 8.9, "HSE06": 8.1, "DD-PBE0": 8.1, "HISS": 6.0}, "range_in_decades": 2.9, "H's_rate_over_D's": 1.9}}, "notes": ["At the end, relaxing in HSE06 led to another structure, with a move of 0.6 Å, so that has no value."]}, {"hop": "from H on metal to a hydroxyl", "saddles_on_the_way": 1, "H_moves_Å": [2.75], "film's_change": {"furthest_move": "Zn by 0.71 Å", "move_over_0.5_Å": "1 Zn, 1 In and 2 O", "bonds_broken": "1 In–O and 2 Zn–O", "bonds_made": "4 Zn–O"}, "saddle": {"its_unstable_mode_moves_most": "H", "hydrogen": [{"nearest_O_Å": 1.658, "its_metals": "Zn at 1.83 Å (3 O), In at 1.87 Å (3 O)", "Bader_charge_e": -0.07}], "atoms_within_3.5_Å_of_the_moving_H_xyz": "H 0.00 0.00 0.00; O -0.81 -1.24 0.75; Zn -0.14 1.10 -1.45; In 1.25 1.03 0.94; O -2.07 1.10 -0.80; In -2.18 -1.03 -0.93; O -0.64 -0.49 -2.49; O 2.13 -0.77 1.48; Zn 0.38 -2.28 1.86; O 0.32 1.44 2.72; Zn 2.73 -1.69 -0.06; O 1.17 -2.77 -1.15; Zn 0.59 -1.89 -2.76; Zn -2.36 -1.24 2.18", "imaginary_wavenumber_cm⁻¹": 934}, "end": {"hydrogen_is": "a hydroxyl", "hydrogen": [{"nearest_O_Å": 0.971, "next_O_Å": 2.27, "between_those_O_Å": 2.98, "nearest_O's_metals": "Zn at 2.00 Å (4 O), Zn at 2.27 Å (4 O), In at 2.27 Å (6 O)", "Bader_charge_e": 0.55}], "trapped_electrons": {"of_the_highest_filled_level": "In with 3 O has 19% (and gains 0.76 e), Zn with 3 O has 15% (and gains 0.36 e)", "closest_of_those_metals": "In–Zn at 2.58 Å, against 3.12 in the perfect film"}}, "end_over_the_start_eV": {"r²SCAN": -0.5, "HSE06": -0.7, "DD-PBE0": -0.7, "HISS": -0.75}, "barrier_eV": {"r²SCAN": 1.04, "HSE06": 1.04, "DD-PBE0": 1.05, "HISS": 1.13}, "barrier's_range_across_methods": {"eV": 0.09, "percent_of_their_mean": 9}, "zero-point_change_eV": -0.04, "rates": {"100 °C": {"prefactor_THz": 13.0, "log10_of_the_rate_per_second": {"r²SCAN": -1.0, "HSE06": -1.0, "DD-PBE0": -1.1, "HISS": -2.2}, "range_in_decades": 1.2, "H's_rate_over_D's": 2.4}, "250 °C": {"prefactor_THz": 7.3, "log10_of_the_rate_per_second": {"r²SCAN": 2.8, "HSE06": 2.8, "DD-PBE0": 2.8, "HISS": 1.9}, "range_in_decades": 0.9, "H's_rate_over_D's": 1.8}, "400 °C": {"prefactor_THz": 5.8, "log10_of_the_rate_per_second": {"r²SCAN": 5.0, "HSE06": 5.0, "DD-PBE0": 4.9, "HISS": 4.3}, "range_in_decades": 0.7, "H's_rate_over_D's": 1.6}}}, {"hop": "H moves among the metals", "saddles_on_the_way": 2, "H_moves_Å": [2.56], "film's_change": {"furthest_move": "O by 2.27 Å", "move_over_0.5_Å": "5 O, 2 Zn and 2 In", "bonds_broken": "3 In–O and 5 Zn–O", "bonds_made": "4 In–O and 3 Zn–O"}, "saddle": {"its_unstable_mode_moves_most": "H", "hydrogen": [{"nearest_O_Å": 2.415, "its_metals": "Zn at 1.62 Å (4 O)", "Bader_charge_e": -0.37}], "atoms_within_3.5_Å_of_the_moving_H_xyz": "H 0.00 0.00 0.00; Zn -1.57 0.34 0.17; O 1.70 -1.38 1.01; O -1.32 2.26 0.38; O -2.32 -1.47 0.11; Zn -0.87 -2.63 -0.11; Zn -0.58 2.44 -1.43; In 2.02 -2.09 -0.94; Zn 2.88 -0.02 1.44; O 0.87 1.85 -2.55; O -1.17 -0.54 -3.07; Zn 0.04 2.87 1.81; O 2.36 -0.61 -2.38; O 0.13 -3.03 -1.70", "imaginary_wavenumber_cm⁻¹": 216}, "end": {"hydrogen_is": "H on metal", "hydrogen": [{"nearest_O_Å": 2.625, "its_metals": "Zn at 1.62 Å (3 O), Zn at 1.62 Å (3 O)", "Bader_charge_e": -0.37}]}, "end_over_the_start_eV": {"r²SCAN": 0.36, "HSE06": 0.46, "DD-PBE0": 0.46, "HISS": 0.62}, "barrier_eV": {"r²SCAN": 1.88, "HSE06": 2.06, "DD-PBE0": 2.07, "HISS": 2.34}, "barrier's_range_across_methods": {"eV": 0.46, "percent_of_their_mean": 22}, "zero-point_change_eV": -0.12, "rates": {"100 °C": {"prefactor_THz": 13000.0, "log10_of_the_rate_per_second": {"r²SCAN": -9.3, "HSE06": -11.7, "DD-PBE0": -11.9, "HISS": -15.6}, "range_in_decades": 6.2, "H's_rate_over_D's": 1.7}, "250 °C": {"prefactor_THz": 7900.0, "log10_of_the_rate_per_second": {"r²SCAN": -2.3, "HSE06": -4.0, "DD-PBE0": -4.0, "HISS": -6.7}, "range_in_decades": 4.4, "H's_rate_over_D's": 1.5}, "400 °C": {"prefactor_THz": 6400.0, "log10_of_the_rate_per_second": {"r²SCAN": 1.7, "HSE06": 0.4, "DD-PBE0": 0.3, "HISS": -1.7}, "range_in_decades": 3.4, "H's_rate_over_D's": 1.4}}, "notes": ["At the saddle, a run in relaxed HSE06 failed.", "Its prefactor is unusually large, as the modes are much softer at the saddle. The harmonic rate may be too high, or another of its saddles may limit it."]}], "notes": ["At the start, relaxing in HSE06 led to another structure, with a move of 0.6 Å, so that has no value."]}], "note_on_the_runs": "A run of rough relaxations has up to four, with the time of all and the steps of the longest.", "run_times": ["rough r²SCAN relaxations of a search, in our DFT code, 9 runs (162 atoms): 285 to 595 s each on 8 vCPUs (AMD EPYC).", "rough r²SCAN bands, with their saddles and descents, in our DFT code, 28 runs (162 atoms): 99 to 1,908 s each on 8 vCPUs (AMD EPYC, Intel Xeon).", "r²SCAN saddle search and single point, in our DFT code, 3 runs (162 atoms): 255 to 427 s each on 8 vCPUs (AMD EPYC).", "single points in HSE06, DD-PBE0, HISS, with the search for lower states, in our DFT code, 6 runs (162 atoms): 35 to 102 s each on one H200.", "HSE06 saddle search and single point, in our DFT code, 2 runs (162 atoms): 25 to 30 s each on one H200.", "r²SCAN relaxation and single point, in our DFT code, 3 runs (162 atoms): 262 to 275 s each on 8 vCPUs (AMD EPYC).", "HSE06 relaxation and single point, in our DFT code, 3 runs (162 atoms): 20 to 36 s each on one H200.", "the whole cell's rough r²SCAN force constants, by finite differences, in our DFT code, 4 runs (162 atoms): 150 to 162 s each on one H200."]}